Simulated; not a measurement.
{"property": "nucleation of a metal on a surface: a small cluster, flat against heaped", "metal": "Mg", "atoms": 2, "substrate": "α-cristobalite SiO₂(101) with 4.9 single silanols per nm²", "series": ["Mg clusters on α-cristobalite SiO₂(101) with 4.9 single silanols per nm², by the number of atoms", "Clusters of 2 atoms on α-cristobalite SiO₂(101) with 4.9 single silanols per nm², by the metal", "Clusters of 2 Mg atoms, by the substrate"], "slab": "The slab was cut from the bulk crystal, with two sheets of tetrahedra. Its lowest layers are held at the bulk's places, and their cut bonds are capped with H. Its top was annealed with the learned potential PET-MAD-S 1.6, and r²SCAN+rVV10 then chose among several forms. Its cell has 112 atoms.", "method": "Plane-wave PAW DFT, with a dipole correction, a 2×2 k-mesh and 0.03 eV of Gaussian smearing, from which the energies are extrapolated to none. r²SCAN+rVV10 (cutoff 570 eV) chose the structures. PBEsol (510 eV) and rev-vdW-DF2 (510 eV) relaxed those again wherever they give a value, with no wider search. All are on r²SCAN+rVV10's lattice. HSE06+D3(BJ) (510 eV) gives single points on r²SCAN+rVV10's structures. In the DFT code each final energy had a search for lower electronic states with collinear spins, which doesn't try every magnetic order. There is no spin–orbit, zero-point or thermal term, and no vibrations were calculated. The free atom is in each method's lowest state, which needn't be the real atom's.", "search": "The learned potentials PET-MAD-S v1.6.0 and PET-OMat-S v1.0.0 (with D3) and a third one relaxed 350 random, grown and altered starts, and any that split or came within 4.3 Å of its periodic image was dropped. r²SCAN+rVV10 at 450 eV on a 1×1 k-mesh shifted off Γ began to relax 16 of their low structures, and went on with 8, of which 4 had the full settings. A potential also chose some of the relaxations' steps, but every structure here ends on DFT's own forces (at most 0.06 eV/Å, or 0.08 in the other relaxed methods).", "definitions": "A cluster is heaped if an atom sits on top of others, or stands over 1.2 Å above one and clearly further from the slab, so an upright one counts. Any other is called flat, and can be tilted, puckered or even three-dimensional. Either may be a saddle. One under which a bond of the slab has parted counts apart, as reacted. Reactions, alloying and defects weren't searched for. But for their difference, the energies are of the lower of flat and heaped, and a positive binding is a gain.", "known_errors": "This method missed our own marks against measurements. In r²SCAN+rVV10, dimers' binding on metals had a median error of 47% (0.09 eV; always guessing the measured median gives 34%), too strong in 6 of 14, with the right sign in 10 of 11 changes over 0.1 eV. Lone atoms' binding, nearly all on metals, had a median error of 26% (0.53 eV; always guessing the measured median gives 15%), too strong in 21 of 26, with the right sign in 48 of 62 changes over 0.1 eV. Whether the flat cluster of six is the lower gave the observed wetting in 50 of 59 pairs, and wrongly said 'wets' in 9 and 'does not wet' in 0, while guessing that metals alone are wetted gets 50. No nitride, silica or passivated face was among these. A search of twice the effort from another seed, on 25 random pairs of this sort, ended over 0.1 eV lower for 8 of 129 structures and as much higher for 1 (by at most 1.2 eV, or 11% of that one's binding against free atoms). It found 6 forms that the first hadn't, and missed 3. With a denser mesh (and a metal one layer thicker) or a wider sheet, the binding per atom of 12 clusters of four against free atoms moved by at most 0.09 eV (2%). Heaped less flat moved by at most 0.11 eV (10% of its mean size), but for one case whose new search missed the lowest heap, by 2.0 eV.", "doubts": ["Some of these results are doubtful; see the notes after them."], "energies_eV": {"heaped less flat, for the whole cluster (positive if flat is lower)": {"r²SCAN+rVV10": 0.08, "PBEsol": 0.05, "rev-vdW-DF2": 0.09, "HSE06+D3(BJ)": 0.24}, "binding per atom, against lone adatoms": {"r²SCAN+rVV10": 0.1, "PBEsol": 0.07, "rev-vdW-DF2": 0.05, "HSE06+D3(BJ)": 0.06}, "binding of the last atom, against a lone adatom": {"r²SCAN+rVV10": 0.2, "PBEsol": 0.14, "rev-vdW-DF2": 0.1, "HSE06+D3(BJ)": 0.12}, "energy per atom over the bulk metal": {"r²SCAN+rVV10": 1.52, "PBEsol": 1.46, "rev-vdW-DF2": 1.16}, "binding per atom, against free atoms": {"r²SCAN+rVV10": 0.29, "PBEsol": 0.26, "rev-vdW-DF2": 0.22, "HSE06+D3(BJ)": 0.37}}, "agreement_on_the_sign": {"heaped less flat, for the whole cluster (positive if flat is lower)": "too close to tell, as a value is within 0.05 eV of zero", "binding per atom, against lone adatoms": "all 4 methods agree"}, "structures_in_r²SCAN+rVV10": {"surface_cell_ang": [[12.86, 0.0], [-2.05, 12.69]], "flat": {"shape": "a line", "raised_atoms": 0, "distances_between_neighbours_ang": [3.34], "each_atom's_nearest_in_the_slab_ang": ["O 2.21", "H 2.90"], "heights_over_the_clean_slab's_highest_atom_but_H_ang": [1.23, 1.85], "largest_move_of_a_slab_atom_but_H_ang": 0.29, "bader_charge_e": 0.31, "atoms'_Hirshfeld_moments_muB": [0.0, 0.0], "moment_of_the_cell_muB": 0.0, "highest_filled_and_lowest_empty_level_on_the_mesh_from_the_vacuum_eV": [-3.81, -2.1], "binding_within_the_cluster_lifted_off_and_frozen_eV": 0.13, "binding_of_that_frozen_cluster_to_the_slab_eV": 0.46, "distance_to_its_periodic_image_ang": 10.3, "atoms_from_its_middle_ang": ["Mg 0.67 1.50 -0.31", "Mg -0.67 -1.50 0.31"], "nearest_slab_atoms_ang": ["O 2.13 0.77 -1.80", "H 3.07 0.92 -1.57", "H -3.15 -2.37 -0.93", "H -1.34 3.51 -1.15", "O 1.85 4.22 -1.52"]}, "heaped": {"shape": "a line", "raised_atoms": 1, "distances_between_neighbours_ang": [3.28], "each_atom's_nearest_in_the_slab_ang": ["O 2.27, O 2.37", "H 3.65"], "heights_over_the_clean_slab's_highest_atom_but_H_ang": [1.12, 3.45], "largest_move_of_a_slab_atom_but_H_ang": 0.34, "bader_charge_e": 0.39, "atoms'_Hirshfeld_moments_muB": [0.0, 0.0], "moment_of_the_cell_muB": 0.0, "highest_filled_and_lowest_empty_level_on_the_mesh_from_the_vacuum_eV": [-3.62, -2.05], "binding_within_the_cluster_lifted_off_and_frozen_eV": 0.12, "binding_of_that_frozen_cluster_to_the_slab_eV": 0.39, "distance_to_its_periodic_image_ang": 10.9, "atoms_from_its_middle_ang": ["Mg 0.51 -1.04 -1.16", "Mg -0.51 1.04 1.16"], "nearest_slab_atoms_ang": ["O -1.04 -0.19 -2.59", "O 2.18 0.30 -2.18", "H 2.12 -2.99 -1.97", "H 2.94 -0.04 -1.70", "H -1.30 0.73 -2.39", "O -0.53 -2.14 -4.19"]}}, "states_in_HSE06+D3(BJ)": {"flat": {"moment_of_the_cell_muB": 0.0, "highest_filled_and_lowest_empty_level_on_the_mesh_from_the_vacuum_eV": [-3.98, -1.93]}, "heaped": {"moment_of_the_cell_muB": 0.0, "highest_filled_and_lowest_empty_level_on_the_mesh_from_the_vacuum_eV": [-3.79, -1.88]}, "clean slab": {"band_edges_from_the_vacuum_on_a_2x2_mesh_through_Gamma_eV": [-9.17, -1.4]}, "D3's_part_of_heaped_less_flat_which_can_jump_with_coordination_eV": 0.16}, "lone_adatom": {"binding_against_the_free_atom_eV": {"r²SCAN+rVV10": 0.19, "PBEsol": 0.19, "rev-vdW-DF2": 0.16, "HSE06+D3(BJ)": 0.31}, "in_r²SCAN+rVV10": {"each_atom's_nearest_in_the_slab_ang": ["O 2.32"], "heights_over_the_clean_slab's_highest_atom_but_H_ang": [1.35], "largest_move_of_a_slab_atom_but_H_ang": 0.27, "bader_charge_e": 0.21, "atoms'_Hirshfeld_moments_muB": [0.0], "moment_of_the_cell_muB": 0.0, "highest_filled_and_lowest_empty_level_on_the_mesh_from_the_vacuum_eV": [-4.19, -1.7]}}, "free_atom's_unpaired_electrons": {"r²SCAN+rVV10": 0.0, "PBEsol": 0.0, "rev-vdW-DF2": 0.0, "HSE06+D3(BJ)": 0.0}, "bulk_metal_cohesive_energy_eV": {"r²SCAN+rVV10": 1.82, "PBEsol": 1.72, "rev-vdW-DF2": 1.37}, "clean_slab_in_r²SCAN+rVV10": {"band_edges_from_the_vacuum_on_a_2x2_mesh_through_Gamma_eV": [-8.31, -1.59]}, "notes_on_the_results": {"doubts": ["Under the heaped cluster, a slab atom over 4.5 Å away moved by 1.5 Å, so its energy may include a change of the surface itself.", "The program questioned the state or energy of the flat cluster in HSE06+D3(BJ) (dispersion_reference_change)."]}, "run_times": ["relaxations with a learned potential, and not DFT, 6 runs (113 to 114 atoms): 1 to 16 s each on one shared H100.", "search for a cluster's structures on the learned potential PET-MAD-S v1.6.0, 2 runs (113 to 114 atoms): 1,184 to 1,246 s each on 8 vCPUs (AMD EPYC).", "search for a cluster's structures on the learned potential PET-OMat-S v1.0.0, 2 runs (113 to 114 atoms): 746 to 1,076 s each on 8 vCPUs (AMD EPYC, Intel Xeon).", "r²SCAN+rVV10 points of a first look at a cluster, in the DFT code, 12 runs (113 to 114 atoms): 38 to 372 s each on 8 vCPUs (AMD EPYC, AMD EPYC 9755, Intel Xeon).", "r²SCAN+rVV10 points of a first look at a cluster (first steps chosen on PET-MAD-S v1.6.0, corrected to them), in the DFT code, 4 runs (113 to 114 atoms): 71 to 494 s each on 8 vCPUs (AMD EPYC, AMD EPYC 9755, Intel Xeon).", "r²SCAN+rVV10 points of a first look at a cluster (first steps chosen on PET-OMat-S v1.0.0, corrected to them), in the DFT code, 8 runs (113 to 114 atoms): 91 to 500 s each on 8 vCPUs (Intel Xeon).", "r²SCAN+rVV10 points that relax a cluster, in the DFT code, 9 runs (113 to 114 atoms): 65 to 211 s each on 8 vCPUs (AMD EPYC, AMD EPYC 9755, Intel Xeon).", "r²SCAN+rVV10 points that relax a cluster (first steps chosen on PET-OMat-S v1.0.0, corrected to them), in the DFT code, 3 runs (113 to 114 atoms): 202 to 2,686 s each on 8 vCPUs (AMD EPYC, AMD EPYC 9755, Intel Xeon).", "r²SCAN+rVV10 points that relax a cluster, with the search for lower states, in the DFT code, 5 runs (113 to 114 atoms): 176 to 620 s each on 16 vCPUs (AMD EPYC, Intel Xeon, Intel Xeon Platinum 8488C).", "r²SCAN+rVV10 points that relax a cluster, with the search for lower states (first steps chosen on PET-OMat-S v1.0.0, corrected to them), in the DFT code (114 atoms): 392 s on 16 vCPUs (AMD EPYC).", "PBEsol points that relax a cluster, with the search for lower states, in the DFT code, 3 runs (113 to 114 atoms): 75 to 369 s each on 16 vCPUs (AMD EPYC, Intel Xeon).", "rev-vdW-DF2 points that relax a cluster, with the search for lower states, in the DFT code, 2 runs (113 to 114 atoms): 275 to 496 s each on 16 vCPUs (Intel Xeon, Intel Xeon Platinum 8488C).", "HSE06+D3(BJ) single point of a cluster on its slab, with the search for lower states, in the DFT code, 2 runs (114 atoms): 1,128 to 1,693 s each on 32 vCPUs (AMD EPYC 9755).", "r²SCAN+rVV10 single points of a cluster lifted off its slab, with the search for lower states, in the DFT code, 2 runs (2 atoms): 62 to 105 s each on 8 vCPUs (AMD EPYC 9755, Intel Xeon).", "PBEsol points that relax a cluster, with the search for lower states (first steps chosen on PET-OMat-S v1.0.0, corrected to them), in the DFT code (114 atoms): 107 s on 16 vCPUs (AMD EPYC).", "rev-vdW-DF2 points that relax a cluster, with the search for lower states (first steps chosen on PET-OMat-S v1.0.0, corrected to them), in the DFT code (114 atoms): 234 s on 16 vCPUs (Intel Xeon).", "r²SCAN+rVV10 relaxation of a clean slab (112 atoms): 195 s on 16 vCPUs (AMD EPYC).", "test of whether clusters break a slab's bonds, on the learned potential PET-MAD-S v1.6.0 (116 atoms): 448 s on 4 vCPUs (AMD EPYC).", "test of whether clusters break a slab's bonds, on the learned potential PET-OMat-S v1.0.0 (116 atoms): 417 s on 4 vCPUs (AMD EPYC).", "drawing of a cluster's random starts, 14 runs (113 to 118 atoms): 3 to 6 s each on 4 vCPUs (AMD EPYC, Intel Xeon).", "PBEsol relaxation of a clean slab, 2 runs (112 atoms): 44 to 84 s each on 16 vCPUs (AMD EPYC).", "rev-vdW-DF2 relaxation of a clean slab, 2 runs (112 atoms): 49 to 113 s each on 16 vCPUs (AMD EPYC).", "HSE06+D3(BJ) single point of a cluster on its slab, with the search for lower states, in the DFT code (113 atoms): 42 s on one H100.", "r²SCAN+rVV10 single point of a clean slab, with the search for lower states, in the DFT code (112 atoms): 94 s on 16 vCPUs (AMD EPYC).", "r²SCAN+rVV10 states of a free atom in the DFT code (1 atoms): 65 s on 8 vCPUs (AMD EPYC).", "r²SCAN+rVV10 relaxation of a bulk metal in the DFT code (2 atoms): 13 s on 8 vCPUs (AMD EPYC).", "r²SCAN+rVV10 single point of a clean slab, for its band edges, in the DFT code (112 atoms): 8 s on one H200.", "PBEsol single point of a clean slab, with the search for lower states, in the DFT code (112 atoms): 57 s on 16 vCPUs (AMD EPYC).", "PBEsol states of a free atom in the DFT code (1 atoms): 8 s on 8 vCPUs (AMD EPYC).", "PBEsol relaxation of a bulk metal in the DFT code (2 atoms): 9 s on 8 vCPUs (AMD EPYC).", "rev-vdW-DF2 single point of a clean slab, with the search for lower states, in the DFT code (112 atoms): 94 s on 16 vCPUs (AMD EPYC).", "rev-vdW-DF2 states of a free atom in the DFT code (1 atoms): 17 s on 8 vCPUs (AMD EPYC).", "rev-vdW-DF2 relaxation of a bulk metal in the DFT code (2 atoms): 11 s on 8 vCPUs (AMD EPYC).", "HSE06+D3(BJ) single point of a clean slab, with the search for lower states, in the DFT code (112 atoms): 38 s on one H200.", "HSE06+D3(BJ) states of a free atom in the DFT code (1 atoms): 50 s on 8 vCPUs (AMD EPYC 9755).", "HSE06+D3(BJ) single point of a clean slab, for its band edges, in the DFT code (112 atoms): 12 s on one H200."]}